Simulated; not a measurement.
{"material": "amorphous Ge₃₉S₃₆.₆Se₂₄.₄", "family": "chalcogenide glasses", "design": {"Ge": 39, "As": 0, "Sb": 0, "Si": 0, "Ga": 0, "chalcogens": {"S": 60, "Se": 40}}, "nominal_atomic_percent": {"Ge": 39, "S": 36.6, "Se": 24.4}, "method": "One small cell of this glass, which a learned potential quenched from the melt. r²SCAN-D3 in the DFT code relaxed the atoms without spin, in a cell whose volume the potential had set, and HSE06 was run on the result. A gap lies between a cell's highest filled and lowest empty levels at Γ. The gap without tail states leaves about four orbitals per hundred atoms out of each band. The formation energy is from the elements' crystals, with no correction. The quench is many orders of magnitude faster than any real melt's, and the glass has no hydrogen or pores, so a deposited film may be denser or lighter. This composition may crystallise or unmix when it is really melted. In tests r²SCAN-D3 lowered the potential's resting cells by 20 to 75 meV/atom, so the potential's structures are approximate.", "check_against_measurements": "None of these values has been checked against measurements.", "atoms_in_the_cell": {"Ge": 32, "S": 30, "Se": 20}, "shows_crystalline_order": false, "formation_energy_ev_per_atom": -0.237, "r2scan_gap_ev": 1.318, "r2scan_gap_without_tail_states_ev": 1.882, "hse06_gap_ev": 1.857, "hse06_gap_without_tail_states_ev": 2.434, "relaxation": {"converged": true, "steps": 8, "energy_change_ev": -1.295, "largest_force_left_ev_per_angstrom": 0.063}, "structure_from_the_learned_potential": {"cubic_cell_side_angstrom": 13.127, "positions_angstrom": {"Ge": [[4.617, 1.052, 11.337], [2.267, 10.718, 12.172], [7.289, 7.553, 3.978], [0.442, 5.993, 5.865], [11.929, 3.478, 6.705], [6.219, 8.081, 0.238], [4.895, 0.68, 3.894], [9.001, 7.204, 12.242], [3.306, 1.156, 6.929], [9.617, 5.529, 5.599], [2.407, 1.729, 10.249], [5.978, 5.121, 6.137], [9.757, 2.394, 13.034], [5.056, 5.486, 2.363], [2.774, 7.303, 12.103], [11.429, 4.746, 12.395], [11.572, 10.531, 7.721], [0.499, 8.325, 1.005], [1.662, 1.183, 0.446], [8.762, 3.31, 8.231], [0.609, 11.642, 2.125], [9.335, 8.96, 9.245], [3.458, 7.276, 5.208], [6.473, 2.025, 0.988], [9.858, 9.834, 1.756], [8.204, 12.895, 3.003], [10.55, 12.179, 0.89], [0.534, 9.317, 4.936], [1.753, 3.899, 11.477], [0.076, 0.475, 7.92], [6.354, 0.235, 8.548], [7.405, 10.494, 7.166]], "S": [[12.439, 10.798, 3.748], [2.239, 6.644, 6.986], [7.054, 6.136, 12.643], [4.052, 2.355, 5.29], [5.476, 8.067, 2.386], [5.89, 2.767, 12.086], [12.906, 7.33, 4.208], [13.066, 5.194, 10.99], [11.373, 12.625, 7.044], [0.425, 9.639, 7.173], [1.149, 12.977, 9.785], [6.97, 5.157, 3.929], [6.087, 12.634, 10.634], [9.65, 3.861, 11.337], [10.728, 6.566, 0.412], [12.674, 11.904, 0.165], [2.181, 10.175, 1.402], [3.352, 5.456, 3.977], [9.651, 6.925, 10.116], [4.871, 2.527, 2.389], [6.942, 12.95, 1.135], [7.228, 9.545, 9.334], [8.286, 12.551, 7.845], [2.223, 6.755, 1.042], [8.077, 5.492, 7.371], [2.969, 2.803, 8.372], [4.572, 12.515, 7.448], [1.401, 0.294, 6.153], [12.39, 2.447, 8.606], [11.807, 3.013, 0.626]], "Se": [[8.381, 3.235, 1.642], [11.019, 10.417, 10.034], [9.803, 2.901, 5.762], [6.416, 2.59, 8.32], [4.489, 8.982, 11.905], [3.795, 13.03, 0.142], [9.658, 0.233, 12.12], [8.227, 9.453, 12.876], [0.79, 8.58, 11.568], [7.236, 0.95, 4.754], [9.793, 9.119, 6.849], [11.68, 5.812, 7.383], [5.679, 7.686, 6.041], [2.209, 3.556, 0.633], [10.454, 0.485, 2.793], [2.842, 9.416, 4.41], [8.324, 10.581, 3.521], [1.429, 0.595, 2.817], [3.377, 5.506, 10.7], [0.542, 3.725, 5.146]]}}, "structure_relaxed_by_dft": {"cubic_cell_side_angstrom": 13.127, "positions_angstrom": {"Ge": [[4.505, 0.972, 11.479], [2.649, 10.955, 12.352], [7.277, 7.536, 3.808], [0.535, 6.017, 5.814], [12.039, 3.454, 6.55], [6.231, 8.104, 0.272], [4.919, 0.745, 3.942], [8.962, 7.097, 12.206], [3.347, 1.261, 6.89], [9.67, 5.405, 5.426], [2.403, 1.806, 10.297], [5.984, 5.058, 6.042], [9.769, 2.322, 13.012], [5.058, 5.163, 2.304], [2.729, 7.308, 12.026], [11.413, 4.628, 12.265], [11.529, 10.484, 7.794], [0.506, 8.424, 0.776], [1.425, 1.149, 0.254], [8.856, 3.193, 8.096], [0.579, 11.645, 2.159], [9.158, 8.937, 9.276], [3.56, 7.336, 5.206], [6.448, 1.999, 1.005], [9.763, 9.782, 1.989], [8.214, 13.001, 3.18], [10.379, 12.066, 0.965], [0.649, 9.393, 5.08], [1.768, 3.945, 11.51], [0.163, 0.464, 7.943], [6.337, 0.342, 8.599], [7.378, 10.666, 7.174]], "S": [[12.559, 10.892, 3.973], [2.325, 6.661, 6.982], [6.998, 6.124, 12.697], [4.117, 2.48, 5.288], [5.49, 8.151, 2.34], [5.87, 2.659, 12.087], [13.054, 7.447, 4.224], [13.062, 5.138, 10.903], [11.425, 12.592, 7.181], [0.322, 9.466, 7.334], [1.087, 13.098, 9.924], [6.954, 5.108, 3.845], [5.875, 12.586, 10.616], [9.636, 3.745, 11.238], [10.718, 6.473, 0.293], [12.495, 11.553, 0.304], [2.209, 10.23, 1.481], [3.381, 5.541, 3.95], [9.479, 6.857, 10.05], [4.816, 2.587, 2.385], [6.883, 12.956, 1.344], [7.08, 9.486, 9.291], [8.29, 12.617, 8.062], [2.252, 6.823, 0.956], [8.162, 5.364, 7.221], [2.941, 2.825, 8.398], [4.57, 12.616, 7.453], [1.443, 0.312, 6.153], [12.46, 2.469, 8.475], [11.79, 3.019, 0.62]], "Se": [[8.365, 3.232, 1.551], [10.949, 10.299, 10.084], [9.988, 2.837, 5.543], [6.448, 2.673, 8.356], [4.562, 8.99, 11.904], [3.784, 13.013, 0.328], [9.674, 0.17, 12.11], [8.268, 9.346, 12.87], [0.906, 8.632, 11.396], [7.231, 1.145, 4.823], [9.678, 9.21, 6.894], [11.756, 5.748, 7.29], [5.79, 7.745, 5.925], [2.149, 3.464, 0.627], [10.488, 0.48, 2.778], [2.967, 9.598, 4.765], [8.17, 10.644, 3.606], [1.168, 0.701, 2.675], [3.419, 5.491, 10.675], [0.651, 3.808, 4.995]]}}, "run_times": ["a learned potential's quench at 0.5 K/ps in LAMMPS, 4 melts to a run, 4 runs (401 to 402 atoms): 4,900 to 5,029 s each on 4 vCPUs (Intel Xeon).", "a learned potential's quench of 6 small cells in LAMMPS (79 atoms): 337 s on 4 vCPUs (AMD EPYC).", "r²SCAN-D3 relaxation, 6 runs (79 to 82 atoms): 38 to 226 s each on 16 vCPUs (AMD EPYC, Intel Xeon).", "r²SCAN-D3 single point, 6 runs (79 to 82 atoms): 7 to 21 s each on 16 vCPUs (AMD EPYC).", "HSE06 single point, 6 runs (79 to 82 atoms): 22 to 35 s each on 16 vCPUs (AMD EPYC)."]}